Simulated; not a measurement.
{"formula": "ScZnAlGe2", "space_group": "P3m1", "property": "plasma frequency and Fermi velocity", "method": {"name": "r²SCAN", "program": "The DFT code and BoltzTraP2 26.3.1", "known_error": "In our tests on 28 metals, its plasma frequencies missed the measured ones by 13% in the median and were mostly too high, most of all in the magnets Fe and FeSn, at 1.7 and 2.6 times the measured."}, "notes": ["BoltzTraP2 interpolated the bands from 664 irreducible k-points. The sums over the Fermi surface are at 300 K, without spin–orbit coupling. The plasma frequency is Drude's, unscreened. All electrons are taken to have one mean free path λ, which isn't calculated. Correlations that make electrons heavier are left out."], "values": {"plasma_frequency_eV": 2.7, "rms_fermi_velocity_1e5_m_per_s": 5.37, "resistivity_times_mean_free_path_1e-16_ohm_m2": 40.5, "lowest_plasma_frequency_eV": 2.26, "highest_plasma_frequency_eV": 2.9, "resistivity_times_mean_free_path_along_best_axis_1e-16_ohm_m2": 34.0, "resistivity_times_mean_free_path_along_worst_axis_1e-16_ohm_m2": 65.9}, "structure": {"cell": {"a": 4.075, "c": 6.568}, "sites": [["Sc", "1a", 0, 0, 0], ["Zn", "1b", "1/3", "2/3", 0.3484], ["Al", "1c", "2/3", "1/3", 0.618], ["Ge", "1b", "1/3", "2/3", 0.7539], ["Ge", "1c", "2/3", "1/3", 0.2292]], "relaxed_in": "r²SCAN", "starting_structure": "a guess, made by putting other elements into another crystal's structure, and relaxing or resizing it with learned potentials"}, "ground_state": {"method": "r²SCAN", "program": "dft", "energy_above_hull_meV_per_atom": 0, "magnetic_order": "none"}, "notes_on_the_results": {"notes": ["The plasma frequency is 2.90 eV in the ab plane and 2.26 along c, with a root mean square of 2.70. On their own k-mesh, these sums have 0.18 states per eV and atom at the Fermi level.", "The resistivity times λ is 34.0 × 10⁻¹⁶ Ω m² in the ab plane and 65.9 along c, with a harmonic mean of 40.5."]}, "run_times": {"this_property": ["r²SCAN single point with band energies, 4 runs (5 atoms, 576 k-points): from 13 s (bands at 101 k-points) to 19 s (bands at 320 k-points) on 4 vCPUs (AMD EPYC), summing to 64 s.", "r²SCAN single point with band energies (5 atoms, 576 k-points, bands at 664 k-points): 9 s on 16 vCPUs (AMD EPYC).", "BoltzTraP2, band interpolation and Boltzmann transport, 3 runs (5 atoms, 4 bands): from 9 s (101 irreducible k-points) to 11 s (664 irreducible k-points) on 4 vCPUs (AMD EPYC), summing to 29 s.", "Together these used 8.6 vCPU-minutes."]}}